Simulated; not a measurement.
{"series": "Adsorption of BH3 on monoclinic HfO₂(-111)", "what_changes": "how the surface is ended", "about": "These values are gathered from the members' own records, and the series may have further members that aren't given here. A pair of members is compared in the methods that have both. The methods disagree on it if two put it in opposite orders, each by more than any stated margin, and it's otherwise too close to tell if one is within that margin. Signs are counted likewise. A percentage is null where the mean size is within the margin. Agreement between methods doesn't show that they're right.", "quantities": [{"quantity": "adsorption energy, in eV", "methods_and_checks": ["Plane-wave PAW DFT, with one adsorbate in a periodic slab's cell. A learned potential proposed the poses, r²SCAN+rVV10 relaxed the best, and the other functionals took its lowest structure, which they relaxed again on metals and left as it was elsewhere, so another form may be lower in them. Each value is for the lowest structure found in which the adsorbate stays whole, counted from the clean slab and the free adsorbate, and is negative for binding. A member that reacted in every start, or in effect in its lowest structure, is missing. Reactions weren't searched for and no barrier was calculated, so a member with no remark on a lower product may be only metastable too. Members can also differ in their cell, as each one's coverage shows, and unlike surfaces in their slab's thickness and in how fully they're ended."], "members": [{"member": "bare monoclinic HfO₂(-111)", "note": "0.8 per nm²; B bonded to the surface's O at 1.48 Å; counted from the monomer, though its vapour can be largely dimers; its class is unchecked against measurements", "r²SCAN+rVV10": -2.4, "rev-vdW-DF2": -2.16, "RPBE-D3": -2.01, "HSE06-D3": -2.48, "ωB97M-V": -2.24}, {"member": "fluorinated monoclinic HfO₂(-111), with 18.3 F per nm²", "note": "0.8 per nm²; H bonded to the surface's Hf at 2.04 Å; counted from a metastable form of the clean slab; counted from the monomer, though its vapour can be largely dimers; its class is unchecked against measurements", "r²SCAN+rVV10": -0.82, "rev-vdW-DF2": -0.67, "RPBE-D3": -0.48, "HSE06-D3": -0.82, "ωB97M-V": -0.76}, {"member": "hydroxylated monoclinic HfO₂(-111), with 2.3 terminal OH and 2.3 bridging OH per nm²", "note": "0.8 per nm²; B bonded to the surface's O at 1.50 Å; counted from the monomer, though its vapour can be largely dimers; its class is unchecked against measurements", "r²SCAN+rVV10": -2.06, "rev-vdW-DF2": -1.87, "RPBE-D3": -1.72, "HSE06-D3": -2.11, "ωB97M-V": -1.97}], "agreement": {"margin": 0.05, "all methods": {"on_each_member's_sign": {"agree": 3, "disagree": 0}, "on_each_pair's_order": {"agree": 3, "disagree": 0}}, "rev-vdW-DF2 against r²SCAN+rVV10": {"on_each_member's_sign": {"agree": 3, "disagree": 0}, "on_each_pair's_order": {"agree": 3, "disagree": 0}, "mean_difference": 0.193, "mean_absolute_difference_as_percent_of_the_mean_size": 11.0, "mean_absolute_difference_in_changes_between_members_as_percent_of_their_mean_size": 5.7}, "RPBE-D3 against r²SCAN+rVV10": {"on_each_member's_sign": {"agree": 3, "disagree": 0}, "on_each_pair's_order": {"agree": 3, "disagree": 0}, "mean_difference": 0.357, "mean_absolute_difference_as_percent_of_the_mean_size": 20.3, "mean_absolute_difference_in_changes_between_members_as_percent_of_their_mean_size": 3.2}, "HSE06-D3 against r²SCAN+rVV10": {"on_each_member's_sign": {"agree": 3, "disagree": 0}, "on_each_pair's_order": {"agree": 3, "disagree": 0}, "mean_difference": -0.0433, "mean_absolute_difference_as_percent_of_the_mean_size": 2.5, "mean_absolute_difference_in_changes_between_members_as_percent_of_their_mean_size": 5.1}, "ωB97M-V against r²SCAN+rVV10": {"on_each_member's_sign": {"agree": 3, "disagree": 0}, "on_each_pair's_order": {"agree": 3, "disagree": 0}, "mean_difference": 0.103, "mean_absolute_difference_as_percent_of_the_mean_size": 5.9, "mean_absolute_difference_in_changes_between_members_as_percent_of_their_mean_size": 6.3}}}]}